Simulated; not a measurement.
{"formula": "RbEu2Cl6", "space_group": "P-31m", "property": "magnetic ground state among collinear orders", "method": {"name": "r²SCAN+rVV10", "program": "dft", "known_error": "On compounds whose moments are Eu's in our tests, it told rightly whether a magnet has a net moment or is an antiferromagnet in 40 of 65, gave a net moment to 25 of the 51 antiferromagnets, and gave moments to all 6 that have no magnetic order. Its competing phases and elements may have used any of our builds. Put on one zero, their energies agreed within 0.13 meV per atom in nine of ten, but about one magnetic run in fifty ended in another state."}, "notes": ["The moments are spins alone, and a site's is that within a sphere whose radius is about 0.4 of its atom's shortest bond.", "The polarisation is averaged over about 0.1 eV.", "r²SCAN can make the volume of a compound of divalent Eu 5% too small."], "caution": "Some of these results are doubtful; see the notes after them.", "values": {"magnetic_order": "ferromagnetic", "kind_of_order_is_decided_in_this_method": false, "net_moment_μB_per_formula_unit": 13.0, "magnetisation_T": 0.5, "site_moments_μB": {"Eu": 6.45}, "spin_polarisation_at_fermi_level_percent": 100, "whole_band_gap_of_the_insulating_spin_eV": 6.34, "list_of_orders": [{"order": "parallel spins", "energy_meV_per_magnetic_atom": 0}, {"order": "spins opposed in none of the Eu–Eu pairs at 4.22 Å and all at 6.58 Å", "energy_meV_per_magnetic_atom": 0.0}, {"order": "spins opposed in 1/3 of the Eu–Eu pairs at 4.22 Å and none at 6.58 Å", "energy_meV_per_magnetic_atom": 3.3}, {"order": "spins opposed in 1/3 of the Eu–Eu pairs at 4.22 Å and all at 6.58 Å", "energy_meV_per_magnetic_atom": 3.4}, {"order": "spins opposed in all of the Eu–Eu pairs at 4.22 Å and none at 6.58 Å", "energy_meV_per_magnetic_atom": 12.2}]}, "structure": {"cell": {"a": 7.316, "c": 6.577}, "sites": [["Rb", "1a", 0, 0, 0], ["Eu", "2d", "1/3", "2/3", 0.5], ["Cl", "6k", 0.3732, 0, 0.267]], "relaxed_in": "r²SCAN+rVV10", "starting_structure": "a guess, made by putting other elements into another crystal's structure, and relaxing or resizing it with learned potentials"}, "ground_state": {"method": "r²SCAN+rVV10", "program": "dft", "energy_above_hull_meV_per_atom": 33}, "notes_on_the_results": {"notes": ["By their coarse meshes of k-points, the list's energies can be several meV off.", "The magnetic order is undecided, since the lowest states are too close to rank with confidence. One of them has opposed spins and no net moment, and the values are for another.", "This is the lowest state found from 17 collinear starts. The list's distances and energies, per Eu, are from rougher runs with fewer k-points, on the structure relaxed from parallel spins. The list leaves out further states, from +7.2 up.", "It is a half-metal, with its gap in the minority spin. r²SCAN puts europium's filled 4f states too high, which often closes a gap, and then makes its magnetic order and spin polarisation unreliable. In that functional the crystal's electrons nearly fill whole bands, so the real one may well be a semiconductor.", "r²SCAN+rVV10 can choose the wrong magnetic order in a metal."]}}